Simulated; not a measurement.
{"formula": "SrY7", "space_group": "Fm-3m", "property": "altermagnetism and spin splitting", "method": {"name": "r²SCAN", "program": "dft", "known_error": "Its classing of a given order agreed with a second analysis for all 137 antiferromagnets in our tests, so it is as sure as the calculated order and structure."}, "notes": ["The remaining notes are on the crystal's structure and ground state.", "r²SCAN can give a metal moments that are too large, or that the real one lacks, and can choose the wrong order."], "caution": "The crystal's structure or ground state is in some doubt; see the notes after the results.", "values": {"is_altermagnet": false, "largest_spin_moment_within_a_sphere_μB": 0.63}, "structure": {"cell": {"a": 10.458}, "sites": [["Y", "4a", 0, 0, 0], ["Y", "24d", 0, 0.25, 0.25], ["Sr", "4b", 0.5, 0.5, 0.5]], "relaxed_in": "r²SCAN", "starting_structure": "a guess, made by putting other elements into a known structure and scaling its cell"}, "ground_state": {"method": "r²SCAN", "program": "dft", "energy_above_hull_meV_per_atom": 155, "magnetic_order": "antiferromagnetic"}, "notes_on_the_results": {"notes": ["In the calculated order, spins are opposed in 2/3 of the Y1–Y1 pairs at 7.40 Å and in none at 10.46 Å. An element's sites are numbered as they come in the structure. The real crystal's pattern can be another.", "It isn't an altermagnet, since a translation takes one spin's atoms to the other's, which makes the two spins' bands the same at every k-point. None of the orders that were searched is one.", "The remaining notes are on the crystal's structure and ground state.", "In its magnetic order, a distortion strains the crystal by up to 2.7%, which is averaged out in the structure that is given."]}}